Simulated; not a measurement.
{"subject": "Segregation of Ta to the Σ13 (31-40)[0001] symmetric tilt boundary of Ru (hcp)", "series": ["Guests at the Σ13 (31-40)[0001] symmetric tilt boundary of Ru (hcp), in which the guest changes", "Ta at the grain boundaries of Ru (hcp), in which the boundary changes", "Ta at the Σ13 (31-40)[0001] symmetric tilt boundary of hcp metals, in which the host changes"], "method": "Plane-wave PAW r²SCAN, at a cutoff of 450 eV, with no spin–orbit coupling, zero-point energy or entropy. The periodic cell has 144 sites and one guest for every 0.83 nm² of the boundary, 8.5 Å from its images. Its size is fixed, and its second boundary, whose atoms are held, is 12.0 Å away. The learned potential PET-MAD proposed forms at the boundary from 26 starts. r²SCAN relaxed 7 of those forms, mostly the likeliest to be lowest. The perfect crystal, in a cell of 96 sites, was searched likewise. The starts had the guest both on sites and in holes, and an atom that it replaces goes to the perfect crystal. A guest beside a vacancy wasn't tried, and a large one may lie lower there. Relaxations ran to 0.015 eV/Å, looser than the program's default, on 5 k-points with a Gaussian smearing of 0.25 eV. Each energy is a single point on 30 k-points, at a smearing of 0.15 eV, with a search for lower electronic states, extrapolated to no smearing. In those the program solves a few k-points and interpolates to the rest, which isn't its default, and the search's trials take a coarser mesh. The other cells' meshes are about as dense. The other methods are such single points on r²SCAN's lowest structures, scaled to their own volume of Ru: PBEsol (360 eV, lengths × 0.9954) and RPBE (360 eV, lengths × 1.0116). Neighbours are an element's atoms up to 1.25 times as far as its nearest. A segregation energy is a form's energy less that of the guest's lowest form in the perfect crystal, so a negative one means that the boundary binds it. Whether the guest would dissolve or precipitate isn't tested.", "known_errors": "In our tests on 14 cases in metals, twice the area moved the lowest segregation energy by 0.04 eV on average (6% of the mean size, and at most 0.20 eV), and the change in the work of separation by 0.05 eV on average (5% of the mean size, and at most 0.39 eV). Harder searches on other potentials found a form over 0.05 eV lower, in the bulk or at the boundary, in none of 40 random cases, and on the faces in 1 of 40.", "lab_check": "This sort missed its lab check, of segregation energies in metals. Differences between guests' enthalpies in one metal were off by 0.43 eV, or 139% of their measured size. The median of three of our higher-energy boundaries stood for a polycrystal. Ours is the lowest site's energy at 0 K, while a measurement is made hot, and averages over many sites.", "clean_boundary": {"method": "r²SCAN", "crystal": "hcp", "sigma": 13, "disorientation_deg": 27.8, "work_of_separation_J_m2": 5.06, "roomiest_hole_radius_A": 1.99, "roomiest_hole_radius_in_the_bulk_A": 1.89, "repeat_in_coincidence_cells": 1, "found_by": "A search of 13,219 trials on interatomic potentials, ranked by the learned PET-MAD, varied the grains' slide, the boundary's number of atoms and its repeat, at the crystal's composition. r²SCAN relaxed the lowest candidates, and this is the lowest of those that ended soundly, or the simplest that ties with it."}, "in_the_perfect_crystal": [{"form": "in place of Ru", "r²SCAN": {"site_without_the_guest": {"neighbours": "12 Ru at a mean 2.67 Å", "Voronoi_volume_A3": 13.5}, "guest_to_neighbours_A": {"Ru": [2.68, 2.68, 2.68, 2.68, 2.68, 2.68, 2.74, 2.74, 2.74, 2.74, 2.74, 2.74]}, "guest_Voronoi_volume_A3": 14.0, "largest_move_of_the_host_A": 0.03, "guest_Bader_charge_e": 1.4}}], "at_the_boundary": [{"form": "in place of Ru, 1.0 Å from the plane (the roomiest site)", "such_places_per_nm2": 4.81, "r²SCAN": {"site_without_the_guest": {"neighbours": "13 Ru at a mean 2.85 Å", "Voronoi_volume_A3": 15.9}, "guest_to_neighbours_A": {"Ru": [2.68, 2.73, 2.8, 2.81, 2.82, 2.83, 2.83, 2.83, 2.88, 3.02, 3.02, 3.08, 3.1, 3.28]}, "guest_Voronoi_volume_A3": 16.3, "largest_move_of_the_host_A": 0.06, "guest_Bader_charge_e": 1.39, "segregation_energy_eV": -0.9}}, {"form": "in place of Ru, 2.5 Å from the plane", "such_places_per_nm2": 4.81, "r²SCAN": {"site_without_the_guest": {"neighbours": "11 Ru at a mean 2.68 Å", "Voronoi_volume_A3": 14.3}, "guest_to_neighbours_A": {"Ru": [2.59, 2.68, 2.71, 2.71, 2.71, 2.71, 2.74, 2.74, 2.82, 2.87, 2.88]}, "guest_Voronoi_volume_A3": 15.1, "largest_move_of_the_host_A": 0.11, "guest_Bader_charge_e": 1.41, "segregation_energy_eV": -0.49}}, {"form": "in place of Ru, 0.7 Å from the plane", "such_places_per_nm2": 4.81, "r²SCAN": {"site_without_the_guest": {"neighbours": "11 Ru at a mean 2.66 Å", "Voronoi_volume_A3": 13.8}, "guest_to_neighbours_A": {"Ru": [2.64, 2.64, 2.64, 2.65, 2.7, 2.7, 2.73, 2.75, 2.78, 2.78, 2.78]}, "guest_Voronoi_volume_A3": 14.5, "largest_move_of_the_host_A": 0.08, "guest_Bader_charge_e": 1.36, "segregation_energy_eV": -0.48}}, {"form": "in place of Ru, 2.2 Å from the plane", "such_places_per_nm2": 4.81, "r²SCAN": {"site_without_the_guest": {"neighbours": "12 Ru at a mean 2.73 Å", "Voronoi_volume_A3": 14.2}, "guest_to_neighbours_A": {"Ru": [2.62, 2.67, 2.68, 2.68, 2.7, 2.7, 2.72, 2.72, 2.85, 2.88, 2.89, 3.03]}, "guest_Voronoi_volume_A3": 14.8, "largest_move_of_the_host_A": 0.07, "guest_Bader_charge_e": 1.4, "segregation_energy_eV": -0.44}}, {"form": "in place of Ru, 0.9 Å from the plane", "such_places_per_nm2": 4.81, "r²SCAN": {"site_without_the_guest": {"neighbours": "11 Ru at a mean 2.75 Å", "Voronoi_volume_A3": 14.9}, "guest_to_neighbours_A": {"Ru": [2.5, 2.66, 2.66, 2.76, 2.76, 2.85, 2.85, 2.86, 2.91, 2.92, 2.94, 3.01]}, "guest_Voronoi_volume_A3": 15.4, "largest_move_of_the_host_A": 0.1, "guest_Bader_charge_e": 1.34, "segregation_energy_eV": -0.42}}, {"form": "in place of Ru, 1.8 Å from the plane (the tightest site)", "such_places_per_nm2": 4.81, "r²SCAN": {"site_without_the_guest": {"neighbours": "11 Ru at a mean 2.64 Å", "Voronoi_volume_A3": 13.3}, "guest_to_neighbours_A": {"Ru": [2.44, 2.58, 2.62, 2.64, 2.64, 2.7, 2.75, 2.75, 2.79, 2.79, 2.9]}, "guest_Voronoi_volume_A3": 14.1, "largest_move_of_the_host_A": 0.09, "guest_Bader_charge_e": 1.37, "segregation_energy_eV": -0.18}}], "lowest_form": {"segregation_energy_eV": {"r²SCAN": -0.9, "PBEsol": -1.01, "RPBE": -0.85}, "agreement": "The methods agree on the sign. In r²SCAN, PBEsol and RPBE the boundary binds the guest. They span 0.16 eV, or 16% of the largest."}, "cohesion": {"method": "The cell is parted at the weakest cut that was found for the clean boundary (others may be as weak) by 13 Å of vacuum, with a dipole correction, and relaxed. The change in the work of separation is the guest's energy on the faces less that in its lowest form at the boundary (Rice and Wang's measure), so a positive one strengthens it and a negative one embrittles it. This is ideal brittle parting, with no plasticity, and it matters only as far as the guest gathers there. r²SCAN relaxed 8 of the potential's forms on the faces.", "lab_check": "This sort passed its lab check, of the sign of a guest's effect on cohesion in metals. Most of those measurements are loose, and the size of the change is unchecked.", "doubts": ["Some of these results are doubtful; see the notes after them."], "with_the_guest_in_its_lowest_form_on_or_just_under_either_face": {"form": "in place of Ru, 1.9 Å beneath the outermost plane of a face", "r²SCAN": {"site_without_the_guest": {"neighbours": "11 Ru at a mean 2.65 Å", "Voronoi_volume_A3": 14.2}, "guest_to_neighbours_A": {"Ru": [2.58, 2.59, 2.59, 2.72, 2.72, 2.72, 2.72, 2.73, 2.76, 2.84, 2.84]}, "guest_Voronoi_volume_A3": 15.1, "largest_move_of_the_host_A": 0.09, "guest_Bader_charge_e": 1.42, "change_in_work_function_eV": 0.02, "segregation_energy_eV": -0.46}, "change_in_work_of_separation_eV_per_guest": {"r²SCAN": 0.44, "PBEsol": 0.46, "RPBE": 0.39}, "at_this_coverage": {"r²SCAN": {"J_m2": 0.08, "percent_of_the_clean_work": 1.7}}, "agreement": "The methods agree on the sign. In r²SCAN, PBEsol and RPBE it raises the work of separation of the boundary. They span 0.07 eV, or 15% of the largest."}, "with_the_guest_left_where_that_cut_finds_it": {"form": "in place of Ru, 0.7 Å beneath the outermost plane of a face, though open to the vacuum", "r²SCAN": {"site_without_the_guest": {"neighbours": "8 Ru at a mean 2.64 Å"}, "guest_to_neighbours_A": {"Ru": [2.64, 2.64, 2.65, 2.65, 2.71, 2.71, 2.73, 2.77]}, "largest_move_of_the_host_A": 0.08, "guest_Bader_charge_e": 1.2, "change_in_work_function_eV": -0.07, "segregation_energy_eV": -0.31}, "change_in_work_of_separation_eV_per_guest": {"r²SCAN": 0.58, "PBEsol": 0.52, "RPBE": 0.58}, "at_this_coverage": {"r²SCAN": {"J_m2": 0.11, "percent_of_the_clean_work": 2.2}}, "agreement": "The methods agree on the sign. In r²SCAN, PBEsol and RPBE it raises the work of this parting, which isn't the easiest. They span 0.06 eV, or 10% of the largest."}, "notes_on_the_results": {"doubts": ["In r²SCAN and RPBE, on the faces, the cell without the guest is magnetic, which may be an artefact."]}}, "structure": {"about": "The lowest form at the boundary, relaxed in r²SCAN, in Å, from the guest outwards. The boundary is normal to z.", "cell": [[8.525, 0.0, 0.0], [4.262, 9.75, 0.0], [0.0, 0.0, 23.99]], "atoms": "Ta 0.00 0.00 0.00; Ru 0.00 -2.68 0.10; Ru 0.00 2.30 1.47; Ru -2.14 1.11 -1.44; Ru 2.14 1.11 -1.44; Ru -2.15 0.79 1.65; Ru 2.15 0.79 1.65; Ru -2.16 -1.49 -1.06; Ru 2.16 -1.49 -1.06; Ru 0.00 2.62 -1.19; Ru -2.13 -1.68 1.33; Ru 2.13 -1.68 1.33; Ru 0.00 -1.85 -2.47; Ru 0.00 0.74 -3.01; Ru 0.00 0.41 3.25; Ru 0.00 -2.19 2.72; Ru -2.12 3.19 0.20; Ru 2.13 3.20 0.20; Ru -2.13 -0.71 -3.55; Ru 2.13 -0.71 -3.55; Ru 4.26 0.01 -0.21; Ru -2.13 -1.04 3.81; Ru 2.13 -1.04 3.81; Ru -2.14 -4.13 -0.10; Ru 2.14 -4.13 -0.10; Ru -2.14 3.45 2.60; Ru 2.14 3.45 2.60; Ru 0.00 -4.51 -1.73; Ru -2.13 -3.37 -2.82; Ru 2.13 -3.37 -2.82; Ru -2.13 3.79 -2.27; Ru 2.13 3.79 -2.27; Ru -2.13 1.89 -4.10; Ru 2.13 1.88 -4.10; Ru -4.26 -2.64 0.12; Ru 4.26 2.28 1.44; Ru 0.00 3.05 4.02; Ru 0.00 3.39 -3.76; Ru 2.13 1.55 4.35; Ru -2.13 1.55 4.35; Ru 4.26 2.64 -1.19; Ru 0.00 -4.84 1.78; Ru 0.00 -1.12 -5.05; Ru 2.13 -3.71 3.00; Ru -2.13 -3.71 3.00; Ru 4.26 0.75 -2.98; Ru -4.26 -1.86 -2.49; Ru 4.26 0.41 3.27; Ru 0.00 -1.46 5.30; Ru -4.26 -2.20 2.74; Ru 0.00 -3.75 -4.31; Ru 0.00 1.50 -5.61; Ru 0.00 1.15 5.86; Ru 0.00 -4.09 4.52; Ru 2.13 -2.62 -5.41; Ru -2.13 -2.62 -5.41; Ru -4.26 -4.51 -1.72; Ru -2.13 0.01 -6.15; Ru 2.13 0.01 -6.15; Ru 4.26 3.05 4.02; Ru 4.26 3.38 -3.76; Ru -4.26 -4.81 1.77; Ru -4.26 -1.12 -5.05; Ru 2.13 -2.96 5.63; Ru -2.13 -2.96 5.63; Ru 2.13 -0.34 6.39; Ru -2.13 -0.34 6.40; Ru 2.13 4.19 5.10; Ru -2.13 4.19 5.10; Ru -4.26 -1.46 5.30; Ru -2.13 4.51 -4.85; Ru 2.13 4.51 -4.86; Ru -4.26 -3.75 -4.32; Ru 4.26 1.49 -5.61; Ru 4.26 1.15 5.85; Ru -4.26 -4.09 4.52; Ru 2.13 2.62 -6.70; Ru -2.13 2.62 -6.70; Ru 0.00 -3.02 -6.91; Ru 0.00 4.13 -6.37; Ru 0.00 3.78 6.60; Ru 2.13 2.27 6.95; Ru -2.13 2.27 6.95; Ru 0.00 -0.38 -7.65; Ru 0.00 -3.36 7.15; Ru 0.00 -0.73 7.91; Ru 0.00 2.21 -8.19; Ru 2.13 -1.89 -7.99; Ru -2.13 -1.89 -7.99; Ru 0.00 1.87 8.45; Ru -4.26 -3.02 -6.91; Ru 4.26 4.13 -6.37; Ru 4.26 3.78 6.59; Ru -4.26 -0.38 -7.65; Ru 2.13 -2.23 8.24; Ru -2.13 -2.23 8.24; Ru -4.26 -3.36 7.15; Ru 2.13 -4.49 -7.48; Ru -2.13 -4.49 -7.48; Ru -4.26 -0.73 7.91; Ru 2.13 0.77 -8.74; Ru -2.13 0.77 -8.74; Ru 2.13 0.40 9.03; Ru -2.13 0.40 9.03; Ru -2.13 -4.84 7.69; Ru 2.13 -4.84 7.69; Ru 4.26 2.21 -8.19; Ru 4.26 1.87 8.45; Ru 0.00 -2.27 -9.40; Ru 0.00 -2.65 9.73; Ru 2.13 3.38 -9.26; Ru -2.13 3.38 -9.26; Ru 2.13 3.00 9.53; Ru -2.13 3.00 9.53; Ru 0.00 -4.86 -9.01; Ru 0.00 4.51 9.19; Ru 0.00 0.39 -10.35; Ru 0.00 0.02 10.55; Ru -4.26 -2.27 -9.40; Ru 2.13 -1.09 -10.56; Ru -2.13 -1.09 -10.56; Ru -4.26 -2.65 9.73; Ru 0.00 2.83 -10.66; Ru -4.26 -4.86 -9.01; Ru 4.26 4.51 9.19; Ru 2.13 -3.73 -10.24; Ru -2.13 -3.73 -10.24; Ru 2.13 -1.49 10.81; Ru -2.13 -1.49 10.81; Ru 4.26 0.39 -10.35; Ru 0.00 2.61 10.94; Ru 2.13 -4.10 10.29; Ru -2.13 -4.10 10.29; Ru 4.26 0.02 10.55; Ru 4.26 2.83 -10.66; Ru 0.00 -2.04 -11.79; Ru 2.13 1.14 11.78; Ru -2.13 1.14 11.78; Ru 4.26 2.61 10.94; Ru 2.13 3.78 -11.89; Ru -2.13 3.78 -11.89; Ru -4.26 -2.04 -11.79; Ru 0.00 -4.48 11.90; Ru -4.26 -4.48 11.90"}, "run_times": ["relaxations with the learned potential PET-MAD, which propose the guest's sites, 3 runs (96 to 144 atoms): 59 to 176 s each on 16 vCPUs (AMD EPYC).", "r²SCAN relaxation, 13 runs (96 to 144 atoms): 79 to 676 s each on 8 vCPUs (AMD EPYC, Intel Xeon).", "r²SCAN single point, with a search for lower electronic states, in the DFT code, 2 runs (96 atoms): 659 to 825 s each on 8 vCPUs (AMD EPYC).", "PBEsol stresses of the perfect crystal, for its lattice, in the DFT code (2 atoms): 13 s on 16 vCPUs (AMD EPYC).", "PBEsol single point, with a search for lower electronic states, in the DFT code, 2 runs (96 atoms): 295 to 528 s each on 8 vCPUs (AMD EPYC).", "RPBE stresses of the perfect crystal, for its lattice, in the DFT code (2 atoms): 13 s on 16 vCPUs (AMD EPYC).", "RPBE single point, with a search for lower electronic states, in the DFT code, 2 runs (96 atoms): 255 to 564 s each on 8 vCPUs (AMD EPYC).", "r²SCAN single point, with a search for lower electronic states, in the DFT code, 7 runs (144 atoms): 755 to 1,313 s each on 16 vCPUs (AMD EPYC, Intel Xeon).", "PBEsol single point, with a search for lower electronic states, in the DFT code (144 atoms): 375 s on 16 vCPUs (AMD EPYC).", "PBEsol single point, with a search for lower electronic states, in the DFT code, 4 runs (144 atoms): 25 to 36 s each on one H200.", "RPBE single point, with a search for lower electronic states, in the DFT code (144 atoms): 378 s on 16 vCPUs (AMD EPYC).", "RPBE single point, with a search for lower electronic states, in the DFT code, 4 runs (144 atoms): 23 to 76 s each on one H200.", "r²SCAN relaxation, 9 runs (144 to 145 atoms): 37 to 88 s each on one H200.", "r²SCAN relaxation, in which at least one calculation stopped for want of memory, 3 runs: 434 to 768 s each on 16 vCPUs (AMD EPYC, Intel Xeon).", "r²SCAN relaxation (144 atoms): 744 s on 16 vCPUs (AMD EPYC).", "r²SCAN single point, with a search for lower electronic states, in the DFT code, 4 runs (144 atoms): 160 to 308 s each on one H200."]}